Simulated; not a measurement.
{"formula": "ZrNi2Sn2", "space_group": "P4/nmm", "property": "Bader charges", "method": {"name": "r²SCAN, with Bader's analysis of the density", "program": "our DFT code", "known_error": "In our tests on over 100 crystals, our DFT code's and VASP's mean charges of an element differed by 0.01 e in the median, and by about 0.3 e at most, in perchlorates, where our DFT code's match a calculation with all the electrons."}, "notes": ["Sites are numbered by element in the order of the structure's list, and are given only where an element's atoms differ by 0.05 e or more.", "A Bader charge is not an oxidation state: in a salt it's usually smaller, and in an alloy it also counts how the atoms share the space.", "Our own script averages the atoms' charges, and gives any maximum of the density on a bond between two like atoms of a non-metal or metalloid to those atoms.", "Electrons between the atoms, as in an electride, count as an atom's unless the density has a maximum there.", "The values leave out spin–orbit coupling."], "values": {"mean_charges_e": {"Zr": 1.57, "Ni": -0.69, "Sn": -0.09}, "charges_of_unlike_sites_e": {"Ni1": -0.58, "Ni2": -0.8, "Sn1": 0.11, "Sn2": -0.29}, "mean_basin_volumes_Å3": {"Zr": 16.9, "Ni": 15.6, "Sn": 20.8}}, "structure": {"origin_choice": 2, "cell": {"a": 4.171, "c": 10.304}, "sites": [["Zr", "2c", 0.25, 0.25, 0.2232], ["Ni", "2a", 0.75, 0.25, 0], ["Ni", "2c", 0.25, 0.25, 0.637], ["Sn", "2b", 0.75, 0.25, 0.5], ["Sn", "2c", 0.25, 0.25, 0.8692]], "relaxed_in": "r²SCAN", "starting_structure": "a guess, made by putting other elements into a known structure and scaling its cell"}, "ground_state": {"method": "r²SCAN", "program": "our DFT code", "energy_above_hull_meV_per_atom": 287, "magnetic_order": "none"}, "run_times": {"this_property": ["Our DFT code, r²SCAN single point with Bader charges (10 atoms, 486 k-points): 37 s on 4 vCPUs (AMD EPYC)."]}}